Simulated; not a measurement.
{"reaction": "Nb((CH3)3CN)(N(CH3)2)3 + SiH2Cl2 → Nb(SiH2ClNC(CH3)3)(N(CH3)2)3Cl", "what": "Addition in the gas: the Si–Cl bond of SiH2Cl2 adds across Nb=(CH3)3CN, with Cl going to Nb.", "abbreviations": {"(CH3)3CN": "tert-butylimido, bound by N"}, "about": "One reaction of two uncharged molecules in the gas. The first is a precursor for atomic layer or chemical vapour deposition, a fragment of one or the product of its earlier exchanges, and the other a co-reactant, etchant, by-product or radical that it may meet. Such reactions run where doses overlap, and are only analogues of those on a surface. The reaction was listed by rule, so the same pair may react faster in another way, and its molecules may never have been made. Each is taken as a monomer, though some, such as BH3 and many of Al's, dimerise. Formulas show which atoms are joined, and no multiple bonds.", "method": {"program": "PySCF 2.15.1, in Gaussian basis sets with density fitting. Elements beyond Kr have scalar-relativistic core potentials, and lighter ones no relativity.", "search": "The learned potential OrbMol-v2 searched each molecule's shapes, conformers and spins. It sought the path from random guesses with the bonds half made, and by drawing the free molecules together, and followed each saddle down on both sides. Isomers of one complex are taken to interconvert freely.", "structures": "The lowest few forms of each molecule and the lowest path's saddles were relaxed in ωB97X-D3(BJ), in def2-TZVP with def2-SVP on C and H. So were that path's intermediates, and the reactants' complex and the deepest one where the potential binds them by over 34 kJ/mol, in one whole spin. That functional also gave the harmonic vibrations (by finite differences), the dipoles, the Mayer bond orders and the Hirshfeld charges, whose free atoms are spherical, spin-restricted Hartree–Fock ones.", "energies": "Single points on those structures in def2-TZVPD, with no counterpoise correction. ωB97M-V is the main method, and each molecule has the spin that is lowest in it. Open shells are unrestricted, and so is a singlet saddle, pair's complex or molecule with a partly filled d shell, where ωB97X-D3(BJ) finds that lower. Those states were tested for stability only in that functional, from which the others start. The d⁰ molecules of Cr, Ru and Os were tested too, unless a doubt says otherwise, but are taken as open shells only where all four functionals prefer that by 8 kJ/mol or more, since exact exchange favours it. Other singlet molecules are restricted and untested. r²SCAN has no exact exchange, and usually puts barriers too low. Spin–orbit coupling is left out, but for the levels of free O, OH and halogen atoms, which are from separate first-order PBE0 runs in our DFT code.", "thermal_terms": "Ideal gases at 1 bar, of rigid rotors with unscaled harmonic vibrations, each in one conformer. The entropy of modes under about 100 cm⁻¹ is damped by Grimme's formula. All the methods share these terms.", "rates": "Transition-state theory from the free reactants over each saddle, with Eckart's tunnelling. That is in series with their meeting, as hard spheres 5 Å across, and with the products' parting, by detailed balance with such a meeting (or for a single product, with its falling apart at kT/h). They're forward rates, in the limit of high pressure, with any complex in a steady state. An error of 10 kJ/mol changes one eightfold at 300 °C. The shared entropies' error can be tenfold too, and isn't in the spread."}, "known_errors": ["Against measurements on small molecules, ωB97M-V missed three of our five marks. Its reaction enthalpies are off by 7 kJ/mol on average (8%) in 27 cases with no transition metal, which passed, and by 20 (24%) in 14 with one, which missed. Its 16 rates of abstraction are off threefold on average, which passed. Its 12 other rates are off twentyfold, and their changes between like cases by 106%, which missed. The worst are its only two of transition metals: Ti(NMe2)4 with NH3 is ten million times too slow, for no known reason, and Fe(CO)4 with H2, which changes spin, 20,000 times too fast. Its 20 activation energies are off by 7 kJ/mol (42%), which missed. In that order CCSD(T), which lacks that Ti case, is off by 6%, 16%, elevenfold, eightfold and 21%. Four more cases have no calculated rate. Nearly all the rates are of silanes and germanes, and none is of Mo, W, Ru, Rh or Ir, nor of an exchange between centres, a silylation, an addition to an oxo or a transfer of O.", "In 47 random cases with a rate, most of them small, a separate search from other random starts gave one over ten times higher in 1 (2%), by 300,000 times, and over ten times lower in 2.", "DFT refines only the potential's lowest saddle for a stage, unless that fails. "], "molecules": {"Nb((CH3)3CN)(N(CH3)2)3": {"spin": "singlet", "charges_e": ["Nb +0.78"], "dipole_D": 0.88, "symmetry_number": 3}, "SiH2Cl2": {"spin": "singlet", "reacting_bonds": ["Si–Cl 2.04 Å, order 1.18"], "charges_e": ["Si +0.35"], "dipole_D": 1.23, "symmetry_number": 2}, "Nb(SiH2ClNC(CH3)3)(N(CH3)2)3Cl": {"spin": "singlet", "reacting_bonds": ["Nb–Cl 2.49 Å, order 1.07", "Si–N 1.71 Å, order 1.12"], "charges_e": ["Nb +0.83", "Si +0.32"], "dipole_D": 2.53, "symmetry_number": 1}}, "the_parted_bond_in_the_product": "Si–Cl 5.52 Å, order 0.00", "reaction_enthalpy_at_298_K_kJ_mol": {"ωB97M-V": -85.9, "PW6B95-D3(BJ)": -90.2, "PBE0-D3(BJ)": -85.6, "r²SCAN-D4": -86.2, "range": "4.6 kJ/mol, 5% of their mean size", "signs": "agree"}, "of_which_zero_point_kJ_mol": 13.2, "reaction_entropy_at_298_K_J_mol_K": -206.1, "ωB97M-V_reaction_free_energy_at_1_bar_kJ_mol": {"100 °C": -9.1, "200 °C": 10.9, "300 °C": 30.6, "400 °C": 50.1}, "paths": [{"whole_spin": "singlet", "tries": 408, "path": "The lowest found. A lower one may exist.", "stages": [{"saddle_between": "the reactants' complex and the product, by descents on the potential, whose saddle is like this one", "imaginary_mode_cm-1": "47i", "enthalpy_over_the_free_reactants_at_298_K_kJ_mol": {"ωB97M-V": -10.4, "PW6B95-D3(BJ)": -20.9, "PBE0-D3(BJ)": -13.7, "r²SCAN-D4": -11.8, "range": "10.5 kJ/mol, 74% of their mean size", "signs": "agree"}, "of_which_zero_point_kJ_mol": 10.9, "entropy_at_298_K_J_mol_K": -209.6, "parting": ["Si–Cl 2.39 Å, order 0.64"], "forming": ["Nb–Cl 3.44 Å, order 0.22", "Si–N 1.79 Å, order 0.84"], "charge_on_the_first_reactants_atoms_e": 0.47, "structure_Å": "Nb 0.00 0.00 0.00; C -1.27 -0.31 -2.86; H -1.72 -1.15 -2.31; H -1.53 0.63 -2.35; H -1.72 -0.28 -3.86; C 0.25 -0.47 -2.98; C 0.54 -1.75 -3.78; H 0.14 -2.64 -3.27; H 1.62 -1.91 -3.92; H 0.08 -1.66 -4.77; C 0.83 0.74 -3.72; H 0.37 0.82 -4.72; H 0.63 1.67 -3.16; H 1.92 0.66 -3.83; N 0.84 -0.59 -1.61; C -1.82 -1.29 1.76; H -1.47 -2.03 2.50; H -1.61 -0.28 2.17; H -2.92 -1.38 1.66; N -1.16 -1.47 0.48; C -1.32 -2.79 -0.10; H -0.68 -2.90 -0.98; H -1.01 -3.57 0.63; H -2.37 -2.98 -0.37; C 1.68 -1.15 2.17; H 2.78 -1.23 2.12; H 1.27 -2.04 1.69; H 1.38 -1.14 3.23; N 1.24 0.06 1.49; C 1.85 1.27 2.01; H 2.94 1.26 1.84; H 1.46 2.16 1.50; H 1.65 1.37 3.10; C -0.42 2.85 -0.56; H 0.66 2.68 -0.73; H -0.53 3.66 0.18; H -0.85 3.20 -1.52; N -1.08 1.63 -0.11; C -2.52 1.77 0.02; H -2.77 2.56 0.76; H -2.97 0.83 0.34; H -2.98 2.06 -0.95; Cl 2.89 1.44 -1.19; Si 2.59 -0.92 -1.41; H 3.20 -0.95 -0.08; H 3.39 -0.90 -2.65; Cl 2.32 -3.13 -1.34"}], "lowest_complexes_found": [{"what": "the reactants' complex", "enthalpy_over_the_free_reactants_at_298_K_kJ_mol": {"ωB97M-V": -48.3, "PW6B95-D3(BJ)": -52.0, "PBE0-D3(BJ)": -49.5, "r²SCAN-D4": -42.9, "range": "9.1 kJ/mol, 19% of their mean size", "signs": "agree"}, "entropy_at_298_K_J_mol_K": -196.4, "parting": ["Si–Cl 2.17 Å, order 0.81"], "forming": ["Nb–Cl 2.69 Å, order 0.44", "Si–N 3.60 Å, order 0.00"], "other_bonds_between_the_two": ["N–Si 1.95 Å, order 0.63"], "charge_on_the_first_reactants_atoms_e": 0.22}]}], "rates": {"°C": [100, 200, 300, 400], "log10_rate_constant_cm3_per_molecule_and_s": {"ωB97M-V": [-15.9, -15.9, -15.9, -15.9], "PW6B95-D3(BJ)": [-14.4, -14.8, -15.0, -15.1], "PBE0-D3(BJ)": [-15.4, -15.6, -15.6, -15.7], "r²SCAN-D4": [-15.7, -15.8, -15.8, -15.8], "range": [1.5, 1.1, 0.9, 0.8]}, "ωB97M-V_log10_chance_per_collision": [-6.3, -6.4, -6.4, -6.4], "ωB97M-V_limited_at_300_°C_by": "a saddle", "ωB97M-V_tunnelling_factor_at_the_highest_saddle": [1.0, 1.0, 1.0, 1.0]}, "doubts": ["A single product has to lose its energy in collisions, so at a reactor's low pressure the rate can be far lower, or the product may fall apart in another way.", "Some of these results are doubtful; see the notes after them."], "notes_on_the_results": {"doubts": ["Only one of the two searches found the lowest saddle, and it found no other near it. So this pair's saddles are easily missed, and a far lower one may exist.", "Its highest saddle lies below the free reactants in electronic energy, where transition-state theory overstates the rate. No barrier was sought on the way into the complex before it."]}, "run_times": ["search over shapes, conformers and spins, with the learned potential OrbMol-v2, 2 runs (42 to 47 atoms): 233 to 368 s each on 16 vCPUs (AMD EPYC).", "ωB97X-D3(BJ) relaxations and vibrations, and single points in four functionals, in PySCF, 2 runs (42 to 47 atoms): 8,097 to 15,702 s each on 32 vCPUs (AMD EPYC, Intel Xeon).", "search over shapes, conformers and spins, with the learned potential OrbMol-v2 (5 atoms): 13 s on 4 vCPUs (Intel Xeon).", "ωB97X-D3(BJ) relaxations and vibrations, and single points in four functionals, in PySCF (5 atoms): 66 s on 4 vCPUs (AMD EPYC).", "search for a reaction's path, with the learned potential OrbMol-v2 (47 atoms): 5,930 s on 16 vCPUs (AMD EPYC).", "ωB97X-D3(BJ) saddle search and vibrations, and single points in four functionals, in PySCF (47 atoms): 13,157 s on 32 vCPUs (AMD EPYC).", "ωB97X-D3(BJ) relaxation of a complex, its vibrations, and single points in four functionals, in PySCF (47 atoms): 14,720 s on 32 vCPUs (AMD EPYC).", "search for a reaction's path, with the learned potential OrbMol-v2 (47 atoms): 9,038 s on 32 vCPUs (AMD EPYC)."]}